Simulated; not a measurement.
{"subject": "Diffusion of Cu's own atoms along the Σ9 (111)/(-1-15)[1-10] asymmetric tilt boundary of Cu (fcc)", "series": ["Solutes and the host's own atoms diffusing along the Σ9 (111)/(-1-15)[1-10] asymmetric tilt boundary of Cu (fcc), in which the moving element changes", "Diffusion of the host's own atoms along grain boundaries of Cu (fcc), in which the boundary changes", "Diffusion of the host's own atoms along the Σ9 (111)/(-1-15)[1-10] asymmetric tilt boundary of metals, in which the host changes"], "method": "Plane-wave PAW r²SCAN, at a cutoff of 450 eV, with no spin–orbit coupling, zero-point energy, tunnelling or entropy. The periodic cell has 216 sites and one defect, 7.6 Å from its images. Its size is fixed, as are the atoms at its second boundary, 13.3 Å away on one side and 11.8 Å on the other side. The perfect crystal's cell has 108 sites, and meshes that are about as dense. A learned potential proposed the defect's forms and the hops between them, some of several atoms at once, within about 4.5 Å of the boundary. An optimiser of ours then relaxed on r²SCAN's forces the forms that might be lowest, and the forms and saddles of the lowest routes, aiming at 0.03 eV/Å, on 3 k-points and with a Gaussian smearing of 0.25 eV. Those runs had no spin. Each relaxed hop was traced from end to end, in steps that move no atom by more than about 1 Å, so a short one may have no points but its ends and its top. No frequencies were calculated. Each energy is a single point on 24 k-points, with a search for lower electronic states, extrapolated from a smearing of 0.15 eV. There the program solves a few k-points and interpolates to the rest, and the search's trials take a coarser mesh. The other methods are such single points on r²SCAN's deciding structures, on 24 k-points, scaled to their own volume of Cu: PBEsol (360 eV, lengths × 0.9964) and RPBE (360 eV, lengths × 1.0269). Lengths, charges and moments are r²SCAN's. A route is a chain of hops that carries the defect on without end, at least partly along the named direction, and its migration barrier is its highest point over that defect's lowest form. An activation energy adds the cost of forming that defect, with the host's atoms taken from or given to the perfect crystal.", "known_errors": "In random cases without a gap, a second search, twice as hard and on another potential, changed the easiest direction's value by 0.03 eV on average (2% of the mean value), and by over 0.1 eV in 4 of 32, and the other direction's by 0.02 eV on average (1% of the mean value), and by over 0.1 eV in 3 of 32. In tests, mostly of metals' grain boundaries, a new search in a cell of about twice the area changed the easiest direction's value by 0.15 eV on average (8% of the mean value), and by over 0.1 eV in 7 of 12, and the other direction's by 0.13 eV on average (6% of the mean value), and by over 0.1 eV in 3 of 11. One ordered boundary or interface at 0 K isn't a real one, which is more disordered and has many routes.", "lab_check": "This sort missed its lab check, of activation energies in metals. Differences between guests in one metal were off by 0.41 eV, or 148% of their measured size. Differences between metals' self-diffusion were off by 0.50 eV, or 54% of their measured size. Most guests' measurements are of the triple product, which includes segregation, and were compared with the route's top over the guest in the perfect crystal. The median of three of our higher-energy boundaries stood for a polycrystal. Each was taken in its easiest direction, though a real polycrystal needs the harder ones too.", "clean_boundary": {"method": "r²SCAN", "crystal": "fcc", "sigma": 9, "disorientation_deg": 38.94, "energy_J_m2": 0.731, "excess_volume_A": 0.14, "work_of_separation_J_m2": 2.71, "roomiest_hole_radius_A": 1.91, "roomiest_hole_radius_in_the_bulk_A": 1.79, "repeat_in_coincidence_cells": 2, "found_by": "A search of 11,649 trials on interatomic potentials, ranked by the learned PET-MAD, varied the grains' slide, the boundary's number of atoms and its repeat, at the crystal's composition. r²SCAN relaxed the lowest candidates, and this is the lowest of those that ended soundly, or the simplest that ties with it. Another form lies within 3% of its energy. A candidate whose thin grains transformed to their middles fell lower, so this form is metastable in this cell."}, "doubts": ["Some of these results are doubtful; see the notes after them."], "in_the_perfect_crystal": [{"defect": "the Cu vacancy", "searched": {"PET-MAD": {"starts": 5, "forms": 1, "paths": 1}, "r²SCAN": {"forms": 1, "paths": 1}}, "forms": [{"form": "A", "emptiest_Cu_site_before_it_was_emptied": {"neighbours_A": {"Cu": [2.53, 2.53, 2.53, 2.53, 2.53, 2.53, 2.53, 2.53, 2.53, 2.53, 2.53, 2.53]}, "next_atom_beyond_those_A": 3.58, "Voronoi_volume_A3": 11.4}, "nearest_atom_to_that_site_now_A": 2.5, "over_the_lowest_form_eV": {"r²SCAN": 0.0}}], "formation_energy_eV": {"r²SCAN": 1.16, "PBEsol": 1.26, "RPBE": 1.01}, "main_hops": [{"hop": 1, "between_forms": ["A", "A"], "atoms_that_move_A": [["Cu", 2.47]], "Cu_at_the_top": {"neighbours_A": {"Cu": [2.34, 2.34, 2.34, 2.34, 2.71, 2.72, 2.72, 2.72]}, "next_atom_beyond_those_A": 3.31, "Voronoi_volume_A3": 14.4, "Bader_charge_e": 0.08}, "top_over_its_two_ends_eV": {"r²SCAN": [0.8, 0.8]}, "top_over_the_lowest_form_eV": {"r²SCAN": 0.8}}], "lowest_route_in_any_direction": {"hops_in_a_repeat": 1, "repeat_A": 2.53, "highest_hop": 1, "migration_barrier_eV": {"r²SCAN": 0.8, "PBEsol": 0.81, "RPBE": 0.69}}}, {"defect": "the Cu interstitial", "searched": {"PET-MAD": {"starts": 36, "forms": 2, "paths": 381}, "r²SCAN": {"forms": 1, "paths": 1, "further_tops_looked_at": 4}}, "forms": [{"form": "A", "Cu_atom_farthest_off_a_site": {"neighbours_A": {"Cu": [2.1, 2.23, 2.23, 2.23, 2.23, 2.5, 2.64, 2.64, 2.64, 2.64]}, "next_atom_beyond_those_A": 3.61, "Voronoi_volume_A3": 10.1, "from_the_nearest_Cu_site_A": 1.05, "Bader_charge_e": -0.12}, "host_atoms_well_off_their_sites": 2, "over_the_lowest_form_eV": {"r²SCAN": 0.0}}], "formation_energy_eV": {"r²SCAN": 3.5, "PBEsol": 3.62, "RPBE": 3.05}, "main_hops": [{"hop": 1, "between_forms": ["A", "A"], "atoms_that_move_A": [["Cu", 1.7], ["Cu", 1.7], ["Cu", 1.02], ["Cu", 1.01]], "Cu_at_the_top": {"neighbours_A": {"Cu": [2.13, 2.14, 2.21, 2.21, 2.32, 2.32, 2.59, 2.59]}, "next_atom_beyond_those_A": 3.11, "Voronoi_volume_A3": 10.1, "Bader_charge_e": -0.12}, "top_over_its_two_ends_eV": {"r²SCAN": [0.13, 0.13]}, "top_over_the_lowest_form_eV": {"r²SCAN": 0.13}}], "lowest_route_in_any_direction": {"hops_in_a_repeat": 2, "repeat_A": 7.15, "highest_hop": 1, "migration_barrier_eV": {"r²SCAN": 0.13, "PBEsol": 0.14, "RPBE": 0.12}}}], "at_the_boundary": [{"defect": "the Cu vacancy", "searched": {"PET-MAD": {"starts": 58, "forms": 29, "paths": 92}, "r²SCAN": {"forms": 12, "paths": 11, "further_tops_looked_at": 9}}, "forms": [{"form": "A", "emptiest_Cu_site_before_it_was_emptied": {"height_A": 2.35, "neighbours_A": {"Cu": [2.41, 2.41, 2.43, 2.43, 2.44, 2.46, 2.46, 2.47, 2.53, 2.53, 2.76]}, "next_atom_beyond_those_A": 3.29, "Voronoi_volume_A3": 11.2}, "nearest_atom_to_that_site_now_A": 2.26, "over_the_lowest_form_eV": {"r²SCAN": 0.0}}, {"form": "B", "emptiest_Cu_site_before_it_was_emptied": {"height_A": 0.37, "neighbours_A": {"Cu": [2.41, 2.41, 2.42, 2.42, 2.45, 2.46, 2.46, 2.52, 2.52, 2.53, 2.53]}, "next_atom_beyond_those_A": 3.28, "Voronoi_volume_A3": 11.0}, "nearest_atom_to_that_site_now_A": 2.3, "over_the_lowest_form_eV": {"r²SCAN": 0.07}}, {"form": "C", "emptiest_Cu_site_before_it_was_emptied": {"height_A": 0.35, "neighbours_A": {"Cu": [2.41, 2.41, 2.42, 2.42, 2.47, 2.47, 2.52, 2.53, 2.53, 2.53]}, "next_atom_beyond_those_A": 3.04, "Voronoi_volume_A3": 11.6}, "nearest_atom_to_that_site_now_A": 2.28, "over_the_lowest_form_eV": {"r²SCAN": 0.07}}, {"form": "D", "emptiest_Cu_site_before_it_was_emptied": {"height_A": 1.64, "neighbours_A": {"Cu": [2.42, 2.42, 2.47, 2.47, 2.47, 2.47, 2.47, 2.52, 2.52, 2.53, 2.53]}, "next_atom_beyond_those_A": 3.05, "Voronoi_volume_A3": 11.2}, "nearest_atom_to_that_site_now_A": 2.22, "over_the_lowest_form_eV": {"r²SCAN": 0.13}}, {"form": "E", "emptiest_Cu_site_before_it_was_emptied": {"height_A": 2.2, "neighbours_A": {"Cu": [2.41, 2.41, 2.45, 2.46, 2.46, 2.47, 2.47, 2.53, 2.53, 2.54, 2.54]}, "next_atom_beyond_those_A": 3.13, "Voronoi_volume_A3": 11.1}, "nearest_atom_to_that_site_now_A": 2.25, "over_the_lowest_form_eV": {"r²SCAN": 0.14}}, {"form": "F", "emptiest_Cu_site_before_it_was_emptied": {"height_A": 0.48, "neighbours_A": {"Cu": [2.43, 2.44, 2.47, 2.52, 2.52, 2.53, 2.53, 2.53, 2.53, 2.53, 2.53]}, "next_atom_beyond_those_A": 3.5, "Voronoi_volume_A3": 11.6}, "nearest_atom_to_that_site_now_A": 2.24, "over_the_lowest_form_eV": {"r²SCAN": 0.19}}, {"form": "G", "emptiest_Cu_site_before_it_was_emptied": {"height_A": 2.79, "neighbours_A": {"Cu": [2.43, 2.44, 2.44, 2.51, 2.51, 2.53, 2.53, 2.56, 2.56, 2.56, 2.56]}, "next_atom_beyond_those_A": 3.5, "Voronoi_volume_A3": 11.7}, "nearest_atom_to_that_site_now_A": 2.24, "over_the_lowest_form_eV": {"r²SCAN": 0.22}}, {"form": "H", "emptiest_Cu_site_before_it_was_emptied": {"height_A": 1.55, "neighbours_A": {"Cu": [2.4, 2.47, 2.47, 2.52, 2.52, 2.53, 2.53, 2.53, 2.56, 2.57, 2.57]}, "next_atom_beyond_those_A": 3.41, "Voronoi_volume_A3": 11.8}, "nearest_atom_to_that_site_now_A": 2.2, "over_the_lowest_form_eV": {"r²SCAN": 0.22}}, {"form": "I", "emptiest_Cu_site_before_it_was_emptied": {"height_A": 2.79, "neighbours_A": {"Cu": [2.43, 2.44, 2.44, 2.51, 2.51, 2.53, 2.53, 2.56, 2.56, 2.56, 2.56]}, "next_atom_beyond_those_A": 3.5, "Voronoi_volume_A3": 11.7}, "nearest_atom_to_that_site_now_A": 1.34, "host_atoms_well_off_their_sites": 2, "over_the_lowest_form_eV": {"r²SCAN": 0.22}}, {"form": "J", "emptiest_Cu_site_before_it_was_emptied": {"height_A": 1.18, "neighbours_A": {"Cu": [2.43, 2.46, 2.46, 2.53, 2.53, 2.57, 2.57, 2.66, 2.66, 2.76, 2.82, 2.82, 2.94]}, "next_atom_beyond_those_A": 3.51, "Voronoi_volume_A3": 12.3}, "nearest_atom_to_that_site_now_A": 2.27, "over_the_lowest_form_eV": {"r²SCAN": 0.29}}, {"form": "K", "emptiest_Cu_site_before_it_was_emptied": {"height_A": 3.23, "neighbours_A": {"Cu": [2.43, 2.47, 2.47, 2.53, 2.53, 2.6, 2.6, 2.6, 2.6, 2.72, 2.75, 2.75, 3.04]}, "next_atom_beyond_those_A": 3.5, "Voronoi_volume_A3": 12.1}, "nearest_atom_to_that_site_now_A": 2.27, "over_the_lowest_form_eV": {"r²SCAN": 0.33}}], "formation_energy_eV": {"r²SCAN": 0.75, "PBEsol": 0.83, "RPBE": 0.65}, "main_hops": [{"hop": 1, "between_forms": ["I", "I"], "atoms_that_move_A": [["Cu", 2.41]], "Cu_at_the_top": {"height_A": 2.72, "neighbours_A": {"Cu": [2.41, 2.41, 2.42, 2.43, 2.45, 2.47]}, "next_atom_beyond_those_A": 2.74, "Voronoi_volume_A3": 13.4, "Bader_charge_e": 0.03}, "top_over_its_two_ends_eV": {"r²SCAN": [0.07, 0.07]}, "top_over_the_lowest_form_eV": {"r²SCAN": 0.29}}, {"hop": 2, "between_forms": ["A", "G"], "atoms_that_move_A": [["Cu", 2.25]], "Cu_at_the_top": {"height_A": 2.48, "neighbours_A": {"Cu": [2.27, 2.38, 2.38]}, "next_atom_beyond_those_A": 2.75, "Voronoi_volume_A3": 14.4, "Bader_charge_e": 0.13}, "top_over_its_two_ends_eV": {"r²SCAN": [0.6, 0.38]}, "top_over_the_lowest_form_eV": {"r²SCAN": 0.6}}, {"hop": 3, "between_forms": ["H", "D"], "atoms_that_move_A": [["Cu", 2.48]], "Cu_at_the_top": {"height_A": 1.64, "neighbours_A": {"Cu": [2.34, 2.34, 2.35, 2.44, 2.45, 2.52, 2.58]}, "next_atom_beyond_those_A": 2.89, "Voronoi_volume_A3": 13.4, "Bader_charge_e": 0.05}, "top_over_its_two_ends_eV": {"r²SCAN": [0.41, 0.5]}, "top_over_the_lowest_form_eV": {"r²SCAN": 0.63}}, {"hop": 4, "between_forms": ["J", "B"], "atoms_that_move_A": [["Cu", 2.25]], "Cu_at_the_top": {"height_A": 0.67, "neighbours_A": {"Cu": [2.31, 2.4, 2.43, 2.43, 2.61, 2.65, 2.75, 2.77]}, "next_atom_beyond_those_A": 3.08, "Voronoi_volume_A3": 14.5, "Bader_charge_e": 0.08}, "top_over_its_two_ends_eV": {"r²SCAN": [0.36, 0.58]}, "top_over_the_lowest_form_eV": {"r²SCAN": 0.65}}, {"hop": 5, "between_forms": ["K", "E"], "atoms_that_move_A": [["Cu", 2.26]], "Cu_at_the_top": {"height_A": 2.63, "neighbours_A": {"Cu": [2.31, 2.4, 2.43, 2.44, 2.65, 2.68, 2.7, 2.72]}, "next_atom_beyond_those_A": 3.11, "Voronoi_volume_A3": 14.5, "Bader_charge_e": 0.09}, "top_over_its_two_ends_eV": {"r²SCAN": [0.38, 0.57]}, "top_over_the_lowest_form_eV": {"r²SCAN": 0.71}}], "lowest_route_along_[1-10]": {"hops_in_a_repeat": 1, "repeat_A": {"[1-10]": 2.53, "[11-2]": 0.0}, "highest_hop": 1, "migration_barrier_eV": {"r²SCAN": 0.29, "PBEsol": 0.29, "RPBE": 0.25}}, "lowest_route_along_[11-2]": {"hops_in_a_repeat": 10, "repeat_A": {"[1-10]": 7.58, "[11-2]": 13.14}, "highest_hop": 5, "migration_barrier_eV": {"r²SCAN": 0.71, "PBEsol": 0.72, "RPBE": 0.6}}}, {"defect": "the Cu interstitial", "searched": {"PET-MAD": {"starts": 218, "forms": 13, "paths": 175}, "r²SCAN": {"forms": 8, "paths": 7, "further_tops_looked_at": 8}}, "forms": [{"form": "A", "Cu_atom_farthest_off_a_site": {"height_A": 0.03, "neighbours_A": {"Cu": [2.16, 2.23, 2.3, 2.38, 2.4, 2.45, 2.47, 2.57, 2.65]}, "next_atom_beyond_those_A": 3.05, "Voronoi_volume_A3": 10.9, "from_the_nearest_Cu_site_A": 1.25, "Bader_charge_e": -0.08}, "host_atoms_well_off_their_sites": 2, "over_the_lowest_form_eV": {"r²SCAN": 0.0}}, {"form": "B", "Cu_atom_farthest_off_a_site": {"height_A": 0.12, "neighbours_A": {"Cu": [2.16, 2.24, 2.29, 2.36, 2.37, 2.42, 2.49, 2.59, 2.67]}, "next_atom_beyond_those_A": 2.94, "Voronoi_volume_A3": 10.8, "from_the_nearest_Cu_site_A": 1.16, "Bader_charge_e": -0.07}, "host_atoms_well_off_their_sites": 2, "over_the_lowest_form_eV": {"r²SCAN": 0.11}}, {"form": "C", "Cu_atom_farthest_off_a_site": {"height_A": 0.68, "neighbours_A": {"Cu": [2.39, 2.39, 2.48, 2.53, 2.53, 2.53, 2.55, 2.57, 2.58, 2.6, 2.61]}, "next_atom_beyond_those_A": 3.43, "Voronoi_volume_A3": 11.8, "from_the_nearest_Cu_site_A": 1.26, "Bader_charge_e": -0.01}, "host_atoms_well_off_their_sites": 5, "over_the_lowest_form_eV": {"r²SCAN": 0.17}}, {"form": "D", "Cu_atom_farthest_off_a_site": {"height_A": 0.1, "neighbours_A": {"Cu": [2.16, 2.25, 2.31, 2.35, 2.38, 2.43, 2.47, 2.59, 2.66]}, "next_atom_beyond_those_A": 2.97, "Voronoi_volume_A3": 10.9, "from_the_nearest_Cu_site_A": 1.41, "Bader_charge_e": -0.07}, "host_atoms_well_off_their_sites": 6, "over_the_lowest_form_eV": {"r²SCAN": 0.17}}, {"form": "E", "Cu_atom_farthest_off_a_site": {"height_A": 1.89, "neighbours_A": {"Cu": [2.16, 2.21, 2.33, 2.35, 2.35, 2.45, 2.48, 2.51]}, "next_atom_beyond_those_A": 2.75, "Voronoi_volume_A3": 10.8, "from_the_nearest_Cu_site_A": 1.38, "Bader_charge_e": -0.07}, "host_atoms_well_off_their_sites": 5, "over_the_lowest_form_eV": {"r²SCAN": 0.24}}, {"form": "F", "Cu_atom_farthest_off_a_site": {"height_A": 0.48, "neighbours_A": {"Cu": [2.42, 2.42, 2.43, 2.5, 2.51, 2.53, 2.53, 2.58, 2.58, 2.6, 2.6]}, "next_atom_beyond_those_A": 3.47, "Voronoi_volume_A3": 11.7, "from_the_nearest_Cu_site_A": 1.27, "Bader_charge_e": 0.0}, "host_atoms_well_off_their_sites": 5, "over_the_lowest_form_eV": {"r²SCAN": 0.27}}, {"form": "G", "Cu_atom_farthest_off_a_site": {"height_A": 0.44, "neighbours_A": {"Cu": [2.27, 2.27, 2.27, 2.28, 2.29, 2.3, 2.3, 2.58]}, "next_atom_beyond_those_A": 2.97, "Voronoi_volume_A3": 10.5, "from_the_nearest_Cu_site_A": 1.71, "Bader_charge_e": -0.1}, "host_atoms_well_off_their_sites": 3, "over_the_lowest_form_eV": {"r²SCAN": 0.74}}, {"form": "H", "Cu_atom_farthest_off_a_site": {"height_A": 0.3, "neighbours_A": {"Cu": [2.25, 2.25, 2.29, 2.35, 2.36, 2.36, 2.36, 2.69, 2.79, 2.81]}, "next_atom_beyond_those_A": 3.22, "Voronoi_volume_A3": 10.9, "from_the_nearest_Cu_site_A": 1.54, "Bader_charge_e": -0.07}, "host_atoms_well_off_their_sites": 3, "over_the_lowest_form_eV": {"r²SCAN": 0.81}}], "formation_energy_eV": {"r²SCAN": 1.17, "PBEsol": 1.23, "RPBE": 1.03}, "main_hops": [{"hop": 1, "between_forms": ["A", "A"], "atoms_that_move_A": [["Cu", 0.38]], "Cu_at_the_top": {"height_A": 0.03, "neighbours_A": {"Cu": [2.16, 2.23, 2.3, 2.38, 2.4, 2.45, 2.47, 2.57, 2.65]}, "next_atom_beyond_those_A": 3.05, "Voronoi_volume_A3": 10.9, "Bader_charge_e": -0.08}, "top": "Its higher end, as no barrier was found between the two.", "top_over_its_two_ends_eV": {"r²SCAN": [0.0, 0.0]}, "top_over_the_lowest_form_eV": {"r²SCAN": 0.0}}, {"hop": 2, "between_forms": ["A", "A"], "atoms_that_move_A": [["Cu", 2.23], ["Cu", 1.34], ["Cu", 1.34]], "Cu_at_the_top": {"height_A": 1.91, "neighbours_A": {"Cu": [2.24, 2.24, 2.26, 2.26, 2.42, 2.42, 2.47]}, "next_atom_beyond_those_A": 2.78, "Voronoi_volume_A3": 11.5, "Bader_charge_e": -0.06}, "top_over_its_two_ends_eV": {"r²SCAN": [0.21, 0.21]}, "top_over_the_lowest_form_eV": {"r²SCAN": 0.21}}, {"hop": 3, "between_forms": ["A", "C"], "atoms_that_move_A": [["Cu", 1.26], ["Cu", 1.26], ["Cu", 1.24]], "Cu_at_the_top": {"height_A": 0.58, "neighbours_A": {"Cu": [2.4, 2.4, 2.44, 2.44, 2.46, 2.48, 2.52, 2.54, 2.88, 2.92, 2.92, 3.01, 3.01, 3.09]}, "next_atom_beyond_those_A": 3.85, "Voronoi_volume_A3": 12.0, "Bader_charge_e": -0.0}, "top_over_its_two_ends_eV": {"r²SCAN": [0.34, 0.17]}, "top_over_the_lowest_form_eV": {"r²SCAN": 0.34}}, {"hop": 4, "between_forms": ["H", "A"], "atoms_that_move_A": [["Cu", 1.58], ["Cu", 1.54]], "Cu_at_the_top": {"height_A": 0.32, "neighbours_A": {"Cu": [2.22, 2.25, 2.27, 2.28, 2.48, 2.55, 2.57, 2.59]}, "next_atom_beyond_those_A": 2.95, "Voronoi_volume_A3": 11.8, "Bader_charge_e": -0.06}, "top_over_its_two_ends_eV": {"r²SCAN": [0.02, 0.82]}, "top_over_the_lowest_form_eV": {"r²SCAN": 0.82}}, {"hop": 5, "between_forms": ["H", "B"], "atoms_that_move_A": [["Cu", 2.28], ["Cu", 2.04], ["Cu", 0.85], ["Cu", 0.85]], "Cu_at_the_top": {"height_A": 0.17, "neighbours_A": {"Cu": [2.24, 2.24, 2.3, 2.36, 2.42, 2.44, 2.5, 2.67, 2.73]}, "next_atom_beyond_those_A": 2.93, "Voronoi_volume_A3": 11.3, "Bader_charge_e": -0.04}, "top_over_its_two_ends_eV": {"r²SCAN": [0.07, 0.77]}, "top_over_the_lowest_form_eV": {"r²SCAN": 0.88}}, {"hop": 6, "between_forms": ["D", "C"], "atoms_that_move_A": [["Cu", 2.44], ["Cu", 2.34], ["Cu", 2.32], ["Cu", 0.92], ["Cu", 0.9]], "Cu_at_the_top": {"height_A": 0.21, "neighbours_A": {"Cu": [2.23, 2.26, 2.26, 2.31, 2.32, 2.37, 2.56, 2.65, 2.7]}, "next_atom_beyond_those_A": 2.99, "Voronoi_volume_A3": 11.0, "Bader_charge_e": -0.05}, "top_over_its_two_ends_eV": {"r²SCAN": [1.21, 1.21]}, "top_over_the_lowest_form_eV": {"r²SCAN": 1.38}}], "lowest_route_along_[1-10]": {"hops_in_a_repeat": 2, "repeat_A": {"[1-10]": 2.53, "[11-2]": 0.0}, "highest_hop": 2, "migration_barrier_eV": {"r²SCAN": 0.21, "PBEsol": 0.22, "RPBE": 0.18}}, "lowest_route_along_[11-2]": {"highest_hop": 6, "migration_barrier_eV": {"r²SCAN": 1.38, "PBEsol": 1.47, "RPBE": 1.2}}}], "result": {"in the perfect crystal": {"carried_in_r²SCAN_by": "the Cu vacancy", "activation_energy_eV": {"r²SCAN": 1.96, "PBEsol": 2.07, "RPBE": 1.69}}, "along [1-10]": {"carried_in_r²SCAN_by": "the Cu vacancy", "activation_energy_eV": {"r²SCAN": 1.04, "PBEsol": 1.12, "RPBE": 0.9}}, "along [11-2]": {"carried_in_r²SCAN_by": "the Cu vacancy", "activation_energy_eV": {"r²SCAN": 1.46, "PBEsol": 1.55, "RPBE": 1.26}}, "easiest_direction_less_the_perfect_crystal_eV": {"r²SCAN": -0.93, "PBEsol": -0.95, "RPBE": -0.79}, "agreement": "The methods agree on the sign. In r²SCAN, PBEsol and RPBE the activation energy is lower along the boundary. They span 0.16 eV, or 17% of the largest.", "log10_rates": {"about": "The common logarithm of (kT/h) exp(−E/kT), per second, with that activation energy as E. The prefactor is assumed, and entropies and correlation are left out, so it may be off by a few powers of ten.", "at_100_C": {"easiest direction": {"r²SCAN": -1.2, "PBEsol": -2.2, "RPBE": 0.7, "spread": 2.9}, "perfect crystal": {"r²SCAN": -13.6, "PBEsol": -15.1, "RPBE": -9.9, "spread": 5.2}}, "at_400_C": {"easiest direction": {"r²SCAN": 5.4, "PBEsol": 4.8, "RPBE": 6.4, "spread": 1.6}, "perfect crystal": {"r²SCAN": -1.5, "PBEsol": -2.4, "RPBE": 0.5, "spread": 2.9}}}}, "structures": {"of": "the Cu vacancy, at the boundary, relaxed in r²SCAN", "cell_A": [[7.5851, 0.0, 0.0], [0.0, 13.1378, 0.0], [0.0, 6.1468, 25.0538]], "boundary_at_z_A": 12.53, "symbols": "Cu Cu Cu Cu Cu Cu Cu Cu Cu Cu Cu Cu Cu Cu Cu Cu Cu Cu Cu Cu Cu Cu Cu Cu Cu Cu Cu Cu Cu Cu Cu Cu Cu Cu Cu Cu Cu Cu Cu Cu Cu Cu Cu Cu Cu Cu Cu Cu Cu Cu Cu Cu Cu Cu Cu Cu Cu Cu Cu Cu Cu Cu Cu Cu Cu Cu Cu Cu Cu Cu Cu Cu Cu Cu Cu Cu Cu Cu Cu Cu Cu Cu Cu Cu Cu Cu Cu Cu Cu Cu Cu Cu Cu Cu Cu Cu Cu Cu Cu Cu Cu Cu Cu Cu Cu Cu Cu Cu Cu Cu Cu Cu Cu Cu Cu Cu Cu Cu Cu Cu Cu Cu Cu Cu Cu Cu Cu Cu Cu Cu Cu Cu Cu Cu Cu Cu Cu Cu Cu Cu Cu Cu Cu Cu Cu Cu Cu Cu Cu Cu Cu Cu Cu Cu Cu Cu Cu Cu Cu Cu Cu Cu Cu Cu Cu Cu Cu Cu Cu Cu Cu Cu Cu Cu Cu Cu Cu Cu Cu Cu Cu Cu Cu Cu Cu Cu Cu Cu Cu Cu Cu Cu Cu Cu Cu Cu Cu Cu Cu Cu Cu Cu Cu Cu Cu Cu Cu Cu Cu Cu Cu Cu Cu Cu Cu", "lowest_form_A": [[1.9, 10.55, 0.31], [0.63, 3.9, 0.61], [0.63, 8.4, 0.72], [0.63, 12.74, 0.75], [1.9, 6.12, 0.78], [1.9, 1.79, 0.84], [0.63, 15.67, 23.06], [1.9, 9.43, 23.23], [0.63, 18.06, 23.55], [0.63, 11.55, 23.76], [1.9, 13.73, 23.87], [0.63, 7.41, 23.9], [4.42, 10.55, 0.31], [3.16, 3.9, 0.61], [3.16, 8.4, 0.72], [3.16, 12.74, 0.75], [4.42, 6.12, 0.78], [4.42, 1.79, 0.84], [3.16, 15.67, 23.06], [4.42, 9.43, 23.23], [3.16, 18.06, 23.55], [3.16, 11.55, 23.76], [4.42, 13.73, 23.87], [3.16, 7.41, 23.9], [6.95, 10.55, 0.31], [5.69, 3.9, 0.61], [5.69, 8.4, 0.72], [5.69, 12.74, 0.75], [6.95, 6.12, 0.78], [6.95, 1.79, 0.84], [5.69, 15.67, 23.06], [6.95, 9.43, 23.23], [5.69, 18.06, 23.55], [5.69, 11.55, 23.76], [6.95, 13.73, 23.87], [5.69, 7.41, 23.9], [0.63, 9.88, 2.64], [1.9, 12.02, 2.74], [1.9, 7.65, 2.77], [1.9, 3.28, 2.8], [0.63, 5.43, 2.82], [0.63, 1.07, 2.84], [1.9, 9.12, 4.76], [0.64, 11.3, 4.79], [0.64, 6.91, 4.84], [1.9, 13.48, 4.85], [0.64, 2.54, 4.88], [1.9, 4.72, 4.9], [0.64, 8.38, 6.86], [1.9, 10.56, 6.85], [0.64, 12.76, 6.88], [1.9, 6.18, 6.94], [1.9, 1.81, 6.95], [0.64, 3.98, 7.0], [1.9, 12.03, 8.89], [1.9, 7.66, 8.96], [0.64, 9.82, 8.94], [0.64, 5.44, 9.01], [0.64, 14.23, 8.98], [1.9, 3.23, 9.13], [0.64, 11.3, 10.9], [0.64, 6.96, 11.0], [1.91, 13.48, 10.97], [1.91, 4.7, 11.1], [1.91, 9.19, 11.13], [0.64, 15.66, 11.38], [1.91, 11.83, 12.89], [0.68, 5.56, 13.05], [1.9, 7.7, 13.06], [1.91, 14.3, 13.21], [0.64, 9.83, 13.56], [1.9, 3.53, 13.6], [0.64, 12.75, 14.74], [0.64, 15.16, 15.24], [1.91, 8.44, 15.32], [1.9, 10.87, 15.73], [0.68, 4.41, 15.82], [1.9, 13.46, 16.71], [0.67, 6.88, 16.8], [0.65, 9.28, 17.35], [1.9, 15.88, 17.31], [0.64, 11.67, 17.88], [1.9, 5.12, 17.98], [0.64, 14.19, 18.74], [1.9, 7.62, 18.86], [0.63, 16.6, 19.39], [1.9, 10.0, 19.41], [1.9, 12.41, 19.93], [0.63, 5.84, 20.04], [1.9, 14.96, 20.82], [0.64, 8.39, 21.01], [0.63, 10.78, 21.45], [1.9, 17.28, 21.5], [0.64, 13.18, 21.89], [1.9, 6.53, 22.04], [3.16, 9.88, 2.64], [4.43, 12.02, 2.74], [4.43, 7.65, 2.77], [4.43, 3.28, 2.8], [3.16, 5.43, 2.82], [3.16, 1.07, 2.84], [4.43, 9.12, 4.77], [3.16, 11.3, 4.79], [3.17, 6.91, 4.84], [4.43, 13.48, 4.85], [3.16, 2.54, 4.88], [4.43, 4.72, 4.9], [3.16, 8.38, 6.86], [4.43, 10.56, 6.86], [3.17, 12.76, 6.88], [4.43, 6.18, 6.94], [4.43, 1.81, 6.94], [3.16, 3.98, 7.0], [4.43, 12.03, 8.89], [4.43, 7.66, 8.95], [3.17, 9.82, 8.94], [3.17, 5.44, 9.01], [3.17, 14.23, 8.98], [4.43, 3.23, 9.13], [3.17, 11.3, 10.9], [3.17, 6.96, 11.0], [4.44, 13.48, 10.97], [4.42, 4.71, 11.09], [4.44, 9.2, 11.11], [3.17, 15.66, 11.38], [4.43, 11.85, 12.89], [3.12, 5.56, 13.05], [4.42, 7.73, 13.03], [4.43, 14.34, 13.22], [3.16, 9.83, 13.56], [4.43, 3.59, 13.66], [3.17, 12.75, 14.74], [4.44, 6.17, 14.91], [3.16, 15.16, 15.24], [4.44, 8.54, 15.34], [4.43, 10.92, 15.76], [3.12, 4.41, 15.82], [4.43, 13.46, 16.71], [3.14, 6.88, 16.8], [3.16, 9.28, 17.35], [4.42, 15.87, 17.32], [3.16, 11.67, 17.88], [4.42, 5.13, 17.96], [3.16, 14.19, 18.74], [4.42, 7.64, 18.88], [3.16, 16.6, 19.39], [4.42, 10.02, 19.42], [4.42, 12.42, 19.93], [3.16, 5.84, 20.04], [4.43, 14.96, 20.82], [3.16, 8.39, 21.01], [3.16, 10.78, 21.45], [4.43, 17.28, 21.5], [3.16, 13.18, 21.89], [4.42, 6.53, 22.04], [5.69, 9.88, 2.64], [6.95, 12.02, 2.74], [6.96, 7.65, 2.77], [6.96, 3.28, 2.8], [5.69, 5.43, 2.82], [5.69, 1.07, 2.84], [6.96, 9.12, 4.77], [5.69, 11.3, 4.79], [5.69, 6.91, 4.84], [6.96, 13.48, 4.85], [5.69, 2.54, 4.88], [6.96, 4.72, 4.9], [5.69, 8.38, 6.86], [6.96, 10.56, 6.86], [5.69, 12.76, 6.88], [6.96, 6.18, 6.93], [6.96, 1.81, 6.94], [5.69, 3.98, 7.0], [6.96, 12.03, 8.89], [6.97, 7.66, 8.95], [5.7, 9.82, 8.93], [5.7, 5.44, 9.01], [5.7, 14.23, 8.98], [6.96, 3.23, 9.13], [5.7, 11.31, 10.9], [5.7, 6.98, 10.97], [6.96, 13.48, 10.97], [6.98, 4.71, 11.09], [6.97, 9.2, 11.11], [5.7, 15.68, 11.4], [6.97, 11.85, 12.89], [5.69, 5.56, 12.96], [6.96, 7.72, 13.03], [6.96, 14.34, 13.22], [5.7, 9.85, 13.54], [6.96, 3.59, 13.66], [5.7, 12.76, 14.72], [6.94, 6.17, 14.91], [5.7, 15.14, 15.25], [6.97, 8.54, 15.34], [6.96, 10.92, 15.76], [5.69, 4.34, 15.88], [6.96, 13.46, 16.71], [5.7, 6.93, 16.86], [5.7, 9.32, 17.36], [6.97, 15.87, 17.32], [5.69, 11.69, 17.89], [6.96, 5.13, 17.96], [5.69, 14.2, 18.74], [6.96, 7.64, 18.88], [5.69, 16.6, 19.38], [6.96, 10.02, 19.42], [6.96, 12.42, 19.93], [5.69, 5.85, 20.03], [6.95, 14.96, 20.82], [5.69, 8.39, 21.01], [5.69, 10.78, 21.45], [6.95, 17.28, 21.5], [5.69, 13.18, 21.9], [6.95, 6.53, 22.04]], "top_of_the_easiest_route_A": [[1.9, 10.55, 0.31], [0.63, 3.9, 0.61], [0.63, 8.4, 0.72], [0.63, 12.74, 0.75], [1.9, 6.12, 0.78], [1.9, 1.79, 0.84], [0.63, 15.67, 23.06], [1.9, 9.43, 23.23], [0.63, 18.06, 23.55], [0.63, 11.55, 23.76], [1.9, 13.73, 23.87], [0.63, 7.41, 23.9], [4.42, 10.55, 0.31], [3.16, 3.9, 0.61], [3.16, 8.4, 0.72], [3.16, 12.74, 0.75], [4.42, 6.12, 0.78], [4.42, 1.79, 0.84], [3.16, 15.67, 23.06], [4.42, 9.43, 23.23], [3.16, 18.06, 23.55], [3.16, 11.55, 23.76], [4.42, 13.73, 23.87], [3.16, 7.41, 23.9], [6.95, 10.55, 0.31], [5.69, 3.9, 0.61], [5.69, 8.4, 0.72], [5.69, 12.74, 0.75], [6.95, 6.12, 0.78], [6.95, 1.79, 0.84], [5.69, 15.67, 23.06], [6.95, 9.43, 23.23], [5.69, 18.06, 23.55], [5.69, 11.55, 23.76], [6.95, 13.73, 23.87], [5.69, 7.41, 23.9], [0.64, 9.89, 2.63], [1.9, 12.02, 2.74], [1.9, 7.65, 2.77], [1.91, 3.28, 2.8], [0.64, 5.43, 2.82], [0.64, 1.07, 2.84], [1.91, 9.13, 4.76], [0.64, 11.3, 4.79], [0.65, 6.91, 4.84], [1.91, 13.49, 4.86], [0.65, 2.54, 4.88], [1.91, 4.72, 4.9], [0.65, 8.38, 6.85], [1.91, 10.57, 6.85], [0.65, 12.76, 6.88], [1.92, 6.18, 6.93], [1.91, 1.81, 6.95], [0.65, 3.98, 7.0], [1.92, 12.04, 8.9], [1.92, 7.66, 8.94], [0.66, 9.83, 8.92], [0.66, 5.44, 9.01], [0.66, 14.23, 8.99], [1.92, 3.23, 9.14], [0.66, 11.31, 10.9], [0.67, 6.97, 10.98], [1.93, 13.5, 10.98], [1.94, 4.71, 11.1], [1.92, 9.18, 11.06], [0.66, 15.68, 11.41], [1.9, 11.89, 12.9], [0.67, 5.58, 13.01], [1.92, 7.77, 13.04], [1.93, 14.32, 13.25], [1.92, 3.57, 13.64], [0.68, 12.71, 14.79], [1.9, 6.3, 14.97], [0.66, 15.14, 15.25], [0.65, 9.83, 13.63], [1.95, 10.72, 15.66], [0.66, 4.36, 15.85], [1.93, 13.48, 16.73], [0.61, 6.92, 16.89], [0.6, 9.27, 17.26], [1.92, 15.87, 17.32], [0.66, 11.65, 17.83], [1.88, 5.11, 17.98], [0.65, 14.19, 18.75], [1.87, 7.65, 18.92], [0.64, 16.59, 19.4], [1.88, 10.02, 19.4], [1.91, 12.4, 19.9], [0.62, 5.84, 20.05], [1.91, 14.95, 20.83], [0.63, 8.4, 21.04], [0.63, 10.78, 21.44], [1.9, 17.28, 21.5], [0.64, 13.17, 21.88], [1.89, 6.53, 22.04], [3.17, 9.89, 2.63], [4.43, 12.02, 2.74], [4.43, 7.65, 2.77], [4.43, 3.28, 2.8], [3.17, 5.43, 2.82], [3.17, 1.07, 2.84], [4.44, 9.13, 4.76], [3.17, 11.3, 4.79], [3.18, 6.91, 4.84], [4.44, 13.49, 4.86], [3.18, 2.54, 4.89], [4.44, 4.72, 4.9], [3.18, 8.38, 6.85], [4.44, 10.57, 6.85], [3.18, 12.76, 6.88], [4.44, 6.18, 6.93], [4.44, 1.81, 6.95], [3.18, 3.98, 7.0], [4.45, 12.04, 8.9], [4.45, 7.66, 8.94], [3.18, 9.83, 8.92], [3.19, 5.44, 9.01], [3.18, 14.23, 8.98], [4.45, 3.23, 9.14], [3.19, 11.31, 10.91], [3.2, 6.98, 10.99], [4.45, 13.51, 10.97], [4.45, 4.71, 11.1], [4.46, 9.18, 11.05], [3.19, 15.68, 11.41], [4.46, 11.93, 12.88], [3.19, 5.6, 13.03], [4.48, 7.78, 13.07], [4.46, 14.34, 13.24], [3.18, 9.91, 13.19], [4.45, 3.58, 13.65], [3.2, 12.68, 14.8], [4.45, 6.33, 14.99], [3.19, 15.14, 15.25], [3.11, 8.49, 15.11], [4.47, 10.63, 15.57], [3.18, 4.39, 15.84], [4.45, 13.48, 16.73], [3.15, 6.89, 16.96], [3.14, 9.28, 17.39], [4.44, 15.87, 17.32], [3.19, 11.65, 17.81], [4.42, 5.1, 18.0], [3.18, 14.19, 18.75], [4.42, 7.65, 18.95], [3.16, 16.59, 19.4], [4.41, 10.03, 19.43], [4.43, 12.41, 19.91], [3.15, 5.84, 20.04], [4.43, 14.95, 20.82], [3.15, 8.4, 21.05], [3.15, 10.79, 21.45], [4.42, 17.28, 21.5], [3.17, 13.17, 21.89], [4.42, 6.53, 22.03], [5.7, 9.89, 2.63], [6.96, 12.02, 2.74], [6.96, 7.65, 2.77], [6.96, 3.28, 2.8], [5.7, 5.43, 2.82], [5.7, 1.07, 2.84], [6.97, 9.13, 4.76], [5.7, 11.3, 4.79], [5.7, 6.91, 4.84], [6.97, 13.49, 4.86], [5.7, 2.54, 4.89], [6.97, 4.72, 4.9], [5.71, 8.38, 6.85], [6.97, 10.57, 6.85], [5.71, 12.76, 6.88], [6.97, 6.18, 6.93], [6.97, 1.81, 6.95], [5.71, 3.98, 7.0], [6.98, 12.04, 8.9], [6.98, 7.66, 8.94], [5.72, 9.83, 8.92], [5.72, 5.44, 9.01], [5.72, 14.23, 8.99], [6.98, 3.23, 9.14], [5.72, 11.3, 10.91], [5.72, 6.97, 10.99], [6.98, 13.49, 10.98], [6.98, 4.71, 11.1], [6.99, 9.18, 11.08], [5.72, 15.68, 11.41], [7.0, 11.88, 12.91], [5.7, 5.58, 13.01], [7.01, 7.74, 13.03], [6.99, 14.32, 13.24], [5.72, 9.88, 13.32], [6.98, 3.58, 13.65], [5.71, 12.71, 14.78], [6.97, 6.21, 14.95], [5.72, 15.14, 15.25], [6.43, 8.54, 15.25], [6.98, 10.85, 15.73], [5.69, 4.37, 15.86], [6.98, 13.46, 16.73], [5.69, 6.91, 16.94], [5.64, 9.29, 17.4], [6.97, 15.87, 17.32], [5.7, 11.66, 17.83], [6.96, 5.1, 17.98], [5.71, 14.19, 18.75], [6.95, 7.65, 18.93], [5.7, 16.59, 19.4], [6.95, 10.02, 19.41], [6.97, 12.41, 19.9], [5.68, 5.84, 20.04], [6.96, 14.95, 20.83], [5.69, 8.4, 21.05], [5.69, 10.79, 21.45], [6.95, 17.28, 21.5], [5.7, 13.17, 21.89], [6.95, 6.53, 22.04]]}, "notes_on_the_results": {"doubts": ["For the Cu interstitial, at the boundary: its highest hop along [11-2] moves 5 atoms at once, by 8.9 Å in all, in a cell only 7.6 Å wide, so its barrier may depend on that width."]}, "run_times": ["search for forms and paths on the learned potential PET-MAD, 2 runs (215 to 217 atoms): 933 to 6,376 s each on 16 vCPUs (AMD EPYC, Intel Xeon).", "r²SCAN relaxations of forms, paths and saddles in the DFT code, 38 runs (215 to 217 atoms): 129 to 1,751 s each on 16 vCPUs (AMD EPYC, Intel Xeon).", "search for forms and paths on the learned potential PET-MAD, 15 runs (107 to 217 atoms): 2 to 1,938 s each on 8 vCPUs (AMD EPYC, Intel Xeon).", "r²SCAN single point, with a search for lower electronic states, in the DFT code, 17 runs (109 to 215 atoms): 38 to 72 s each on one H100.", "PBEsol stresses of the perfect crystal, for its lattice, in the DFT code (1 atoms): 4 s on 16 vCPUs (AMD EPYC).", "PBEsol single point, with a search for lower electronic states, in the DFT code, 4 runs (215 atoms): 611 to 1,008 s each on 16 vCPUs (AMD EPYC, Intel Xeon, Intel Xeon 6975P-C).", "RPBE stresses of the perfect crystal, for its lattice, in the DFT code (1 atoms): 5 s on 16 vCPUs (AMD EPYC).", "RPBE single point, with a search for lower electronic states, in the DFT code, 4 runs (215 atoms): 885 to 1,506 s each on 16 vCPUs (Intel Xeon 6975P-C, Intel Xeon Platinum 8488C).", "r²SCAN single point, with a search for lower electronic states, in the DFT code, 17 runs (107 to 217 atoms): 30 to 75 s each on one H200.", "PBEsol single point, with a search for lower electronic states, in the DFT code, 4 runs (216 to 217 atoms): 24 to 28 s each on one H200.", "RPBE single point, with a search for lower electronic states, in the DFT code, 4 runs (216 to 217 atoms): 26 to 31 s each on one H200.", "r²SCAN relaxations of forms, paths and saddles in the DFT code, 5 runs (107 to 109 atoms): 63 to 643 s each on 8 vCPUs (AMD EPYC).", "PBEsol single point, with a search for lower electronic states, in the DFT code, 5 runs (107 to 109 atoms): 311 to 353 s each on 8 vCPUs (AMD EPYC).", "RPBE single point, with a search for lower electronic states, in the DFT code, 5 runs (107 to 109 atoms): 325 to 378 s each on 8 vCPUs (AMD EPYC).", "r²SCAN single point, with a search for lower electronic states, in the DFT code (108 atoms): 371 s on 16 vCPUs (AMD EPYC)."]}